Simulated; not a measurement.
{"subject": "Diffusion of Cu along the coincidence interface of Ru(0001) with Ti-terminated TiN(111)", "series": ["Solutes and the host's own atoms diffusing along the coincidence interface of Ru(0001) with Ti-terminated TiN(111), in which the moving element changes", "Diffusion of Cu along interfaces of Ru (hcp), in which the liner or cap changes"], "method": "Plane-wave PAW r²SCAN, at a cutoff of 510 eV, with no spin–orbit coupling, zero-point energy, tunnelling or entropy. The periodic cell has 187 sites and one defect, 10.8 Å from its images. Its size is fixed, as are the atoms at its second interface, 12.9 Å away through the Ru and 9.5 Å on the other side. The perfect crystal's cell has 96 sites, and meshes that are about as dense. A learned potential proposed the defect's forms and the hops between them, some of several atoms at once, from 4.5 Å into the Ru, where heights are negative, to 1.0 Å beyond the interface. The guest wasn't tried on the sites of the TiN or inside that, where it may lie lower. An optimiser of ours then relaxed on r²SCAN's forces the forms that might be lowest, and the forms and saddles of the lowest routes, aiming at 0.03 eV/Å, on 4 k-points and with a Gaussian smearing of 0.25 eV. Those runs had no spin. It passed by those of the host's hops that the potential, corrected by the case's DFT results, put about 0.3 eV or more under their route's top. Hops in which atoms pass from site to site in a ring round the cell were left out. Each relaxed hop was traced from end to end, in steps that move no atom by more than about 1 Å, so a short one may have no points but its ends and its top. No frequencies were calculated. Each energy is a single point on 25 k-points, with a search for lower electronic states, extrapolated from a smearing of 0.15 eV. There the program solves a few k-points and interpolates to the rest, and the search's trials take a coarser mesh. The other methods are such single points on r²SCAN's deciding structures, on 25 k-points, scaled to their own volume of Ru: PBEsol (480 eV, lengths × 0.9954) and RPBE (480 eV, lengths × 1.0116). Lengths, charges and moments are r²SCAN's. A route is a chain of hops that carries Cu on without end, at least partly along the named direction, and its migration barrier is its highest point over that defect's lowest form. A guest and its vacancy or extra atom travel together, within about half the cell's width, so routes on which they part are left out. Each activation energy counts from the lowest state in its own cell, so where the interface binds the mover it can have a higher one than the crystal and still carry more. An activation energy adds the cost of forming that defect from the lowest state of Cu in the same cell, with the host's atoms taken from or given to the perfect crystal.", "known_errors": "In random cases without a gap, a second search, twice as hard and on another potential, changed the easiest direction's value by 0.03 eV on average (2% of the mean value), and by over 0.1 eV in 4 of 32, and the other direction's by 0.02 eV on average (1% of the mean value), and by over 0.1 eV in 3 of 32. In tests, mostly of metals' grain boundaries, a new search in a cell of about twice the area changed the easiest direction's value by 0.15 eV on average (8% of the mean value), and by over 0.1 eV in 7 of 12, and the other direction's by 0.13 eV on average (6% of the mean value), and by over 0.1 eV in 3 of 11. One ordered boundary or interface at 0 K isn't a real one, which is more disordered and has many routes.", "lab_check": "This sort missed its lab check, of activation energies along wires' interfaces. Differences between liners or caps were off by 0.39 eV, or 128% of their measured size. Real liners and caps are often amorphous, and ours are crystals.", "clean_interface": {"method": "r²SCAN", "surface_cells_of_wire_and_partner": [16, 13], "angle_between_their_shortest_lattice_vectors_deg": 13.9, "wire_strain_percent": 0, "partner_principal_strains_percent": [0.3, 0.3], "wire_thickness_A": 12.9, "partner_thickness_A": 9.5, "wire_atoms_in_a_full_layer": 16, "wire_atoms_added_at_the_interface": 0, "wires_outer_layers": [{"atoms": 16, "spacing_from_the_partners_first_layer_A": 2.24}], "pairs_across_the_interface": {"Ru-N": {"shortest_A": 3.45}, "Ru-Ti": {"shortest_A": 2.41, "within_3.67_A": {"pairs_per_nm2": 53.3, "mean_A": 2.99}}}, "work_of_separation_J_m2": 5.19, "work_of_parting_one_layer_within_the_wire_J_m2": 4.95, "found_by": "learned potentials' searches over translations and the number of the wire's atoms, with the lowest forms relaxed in r²SCAN. The orientation and termination were chosen, and the interface was kept sharp."}, "in_the_perfect_crystal": [{"defect": "Cu on a site", "searched": {"PET-MAD": {"starts": 5, "forms": 1}, "r²SCAN": {"forms": 1}}, "forms": [{"form": "A", "Cu": {"neighbours_A": {"Ru": [2.65, 2.65, 2.65, 2.65, 2.65, 2.65, 2.71, 2.71, 2.71, 2.71, 2.71, 2.71]}, "next_atom_beyond_those_A": 3.78, "Voronoi_volume_A3": 13.6, "from_the_nearest_Ru_site_A": 0.0, "Bader_charge_e": 0.07}, "over_the_lowest_form_eV": {"r²SCAN": 0.0}}], "lowest_form_over_the_lowest_state_of_Cu_here_eV": {"r²SCAN": 0.0, "PBEsol": 0.0, "RPBE": 0.0}}, {"defect": "Cu in place of Ru, with one Ru vacancy", "searched": {"PET-MAD": {"starts": 40, "forms": 9, "paths": 29}, "r²SCAN": {"forms": 6, "paths": 2, "further_tops_looked_at": 2}}, "forms": [{"form": "A", "Cu": {"neighbours_A": {"Ru": [2.62, 2.62, 2.65, 2.67, 2.67, 2.67, 2.67, 2.7, 2.7, 2.72, 2.72]}, "next_atom_beyond_those_A": 3.76, "Voronoi_volume_A3": 14.6, "from_the_nearest_Ru_site_A": 0.03, "Bader_charge_e": 0.06}, "emptiest_Ru_site_before_it_was_emptied": {"neighbours_A": {"Ru": [2.64, 2.64, 2.64, 2.64, 2.64, 2.64, 2.7, 2.7, 2.7, 2.7, 2.7, 2.7]}, "next_atom_beyond_those_A": 3.78, "Voronoi_volume_A3": 13.5}, "nearest_atom_to_that_site_now_A": 2.61, "Cu_to_that_A": 2.62, "over_the_lowest_form_eV": {"r²SCAN": 0.0}}, {"form": "B", "Cu": {"neighbours_A": {"Ru": [2.64, 2.64, 2.64, 2.64, 2.65, 2.65, 2.69, 2.7, 2.71, 2.72, 2.76]}, "next_atom_beyond_those_A": 3.75, "Voronoi_volume_A3": 14.6, "from_the_nearest_Ru_site_A": 0.02, "Bader_charge_e": 0.05}, "emptiest_Ru_site_before_it_was_emptied": {"neighbours_A": {"Ru": [2.64, 2.64, 2.64, 2.64, 2.64, 2.64, 2.7, 2.7, 2.7, 2.7, 2.7, 2.7]}, "next_atom_beyond_those_A": 3.78, "Voronoi_volume_A3": 13.5}, "nearest_atom_to_that_site_now_A": 2.61, "Cu_to_that_A": 2.69, "over_the_lowest_form_eV": {"r²SCAN": 0.03}}], "lowest_form_over_the_lowest_state_of_Cu_here_eV": {"r²SCAN": 2.62, "PBEsol": 2.84, "RPBE": 2.45}, "main_hops": [{"hop": 1, "between_forms": ["A", "A"], "atoms_that_move_A": [["Cu", 2.59]], "Cu_at_the_top": {"neighbours_A": {"Ru": [2.42, 2.42, 2.42, 2.42]}, "next_atom_beyond_those_A": 2.97, "Voronoi_volume_A3": 17.1, "Bader_charge_e": 0.15}, "top_over_its_two_ends_eV": {"r²SCAN": [1.29, 1.29]}, "top_over_the_lowest_form_eV": {"r²SCAN": 1.29}}, {"hop": 2, "between_forms": ["A", "B"], "atoms_that_move_A": [["Ru", 2.6]], "Ru_at_the_top": {"neighbours_A": {"Ru": [2.42, 2.45, 2.46], "Cu": [2.48]}, "next_atom_beyond_those_A": 2.92, "Voronoi_volume_A3": 17.2, "Bader_charge_e": 0.05}, "top_over_its_two_ends_eV": {"r²SCAN": [2.12, 2.09]}, "top_over_the_lowest_form_eV": {"r²SCAN": 2.12}}], "lowest_route_in_any_direction": {"hops_in_a_repeat": 6, "repeat_A": 4.26, "highest_hop": 2, "migration_barrier_eV": {"r²SCAN": 2.12, "PBEsol": 2.18, "RPBE": 1.98}}}, {"defect": "Cu as an interstitial, or on a site beside an interstitial Ru atom", "not_calculated": "The learned potential put this defect's forms, and any routes that it found, over 1 eV above another's."}], "at_the_interface": [{"defect": "Cu on a site", "searched": {"PET-MAD": {"starts": 28, "forms": 12}, "r²SCAN": {"forms": 6}}, "forms": [{"form": "A", "Cu": {"height_A": -1.27, "neighbours_A": {"Ti": [2.44], "Ru": [2.55, 2.56, 2.6, 2.66, 2.67, 2.67, 2.67, 2.68, 2.74]}, "next_atom_beyond_those_A": 3.56, "Voronoi_volume_A3": 13.9, "from_the_nearest_Ru_site_A": 0.08, "Bader_charge_e": -0.2}, "over_the_lowest_form_eV": {"r²SCAN": 0.0}}], "lowest_form_over_the_lowest_state_of_Cu_here_eV": {"r²SCAN": 0.0, "PBEsol": 0.0, "RPBE": 0.0}}, {"defect": "Cu in place of Ru, with one Ru vacancy", "searched": {"PET-MAD": {"starts": 292, "forms": 263, "paths": 371}, "r²SCAN": {"forms": 15, "paths": 9, "further_tops_looked_at": 5}}, "forms": [{"form": "A", "Cu": {"height_A": -1.24, "neighbours_A": {"Ti": [2.44], "Ru": [2.54, 2.58, 2.62, 2.64, 2.65, 2.66, 2.71, 2.85]}, "next_atom_beyond_those_A": 3.36, "Voronoi_volume_A3": 14.9, "from_the_nearest_Ru_site_A": 0.08, "Bader_charge_e": -0.26}, "emptiest_Ru_site_before_it_was_emptied": {"height_A": -1.21, "neighbours_A": {"Ti": [2.41], "Ru": [2.59, 2.59, 2.63, 2.67, 2.67, 2.68, 2.68, 2.69, 2.75]}, "next_atom_beyond_those_A": 3.48, "Voronoi_volume_A3": 14.1}, "nearest_atom_to_that_site_now_A": 2.19, "Cu_to_that_A": 2.67, "over_the_lowest_form_eV": {"r²SCAN": 0.0}}, {"form": "B", "Cu": {"height_A": -1.23, "neighbours_A": {"Ti": [2.43], "Ru": [2.54, 2.58, 2.61, 2.65, 2.66, 2.69, 2.74, 2.78]}, "next_atom_beyond_those_A": 3.43, "Voronoi_volume_A3": 15.2, "from_the_nearest_Ru_site_A": 0.11, "Bader_charge_e": -0.24}, "emptiest_Ru_site_before_it_was_emptied": {"height_A": -1.21, "neighbours_A": {"Ti": [2.41], "Ru": [2.59, 2.59, 2.63, 2.67, 2.67, 2.68, 2.68, 2.69, 2.75]}, "next_atom_beyond_those_A": 3.48, "Voronoi_volume_A3": 14.1}, "nearest_atom_to_that_site_now_A": 2.19, "Cu_to_that_A": 2.58, "over_the_lowest_form_eV": {"r²SCAN": 0.05}}, {"form": "C", "Cu": {"height_A": -1.11, "neighbours_A": {"Ti": [2.54, 2.99, 3.17], "Ru": [2.61, 2.65, 2.66, 2.66, 2.73, 2.73, 2.75, 2.76]}, "next_atom_beyond_those_A": 3.44, "Voronoi_volume_A3": 15.8, "from_the_nearest_Ru_site_A": 0.17, "Bader_charge_e": -0.24}, "emptiest_Ru_site_before_it_was_emptied": {"height_A": -1.11, "neighbours_A": {"Ti": [2.45, 3.07, 3.12], "Ru": [2.62, 2.66, 2.67, 2.67, 2.69, 2.7, 2.72, 2.74, 2.79]}, "next_atom_beyond_those_A": 3.69, "Voronoi_volume_A3": 14.2}, "nearest_atom_to_that_site_now_A": 2.28, "Cu_to_that_A": 2.49, "over_the_lowest_form_eV": {"r²SCAN": 0.81}}, {"form": "D", "Cu": {"height_A": -1.14, "neighbours_A": {"Ti": [2.57, 2.82], "Ru": [2.59, 2.61, 2.63, 2.64, 2.69, 2.69, 2.75, 2.88]}, "next_atom_beyond_those_A": 3.31, "Voronoi_volume_A3": 15.1, "from_the_nearest_Ru_site_A": 0.05, "Bader_charge_e": -0.29}, "emptiest_Ru_site_before_it_was_emptied": {"height_A": -1.1, "neighbours_A": {"Ti": [2.55, 2.86], "Ru": [2.64, 2.65, 2.65, 2.66, 2.67, 2.68, 2.73, 2.73, 2.79]}, "next_atom_beyond_those_A": 3.27, "Voronoi_volume_A3": 14.3}, "nearest_atom_to_that_site_now_A": 2.42, "Cu_to_that_A": 2.64, "over_the_lowest_form_eV": {"r²SCAN": 0.82}}, {"form": "E", "Cu": {"height_A": -1.12, "neighbours_A": {"Ti": [2.55, 2.88], "Ru": [2.62, 2.63, 2.64, 2.65, 2.66, 2.71, 2.76, 2.78]}, "next_atom_beyond_those_A": 3.28, "Voronoi_volume_A3": 15.3, "from_the_nearest_Ru_site_A": 0.03, "Bader_charge_e": -0.29}, "emptiest_Ru_site_before_it_was_emptied": {"height_A": -1.11, "neighbours_A": {"Ti": [2.54, 2.89], "Ru": [2.63, 2.64, 2.64, 2.64, 2.66, 2.69, 2.73, 2.75, 2.8]}, "next_atom_beyond_those_A": 3.24, "Voronoi_volume_A3": 14.2}, "nearest_atom_to_that_site_now_A": 2.44, "Cu_to_that_A": 2.67, "over_the_lowest_form_eV": {"r²SCAN": 0.9}}, {"form": "F", "Cu": {"height_A": -1.11, "neighbours_A": {"Ti": [2.56, 2.88], "Ru": [2.62, 2.62, 2.63, 2.64, 2.67, 2.7, 2.71, 2.74]}, "next_atom_beyond_those_A": 3.21, "Voronoi_volume_A3": 14.9, "from_the_nearest_Ru_site_A": 0.06, "Bader_charge_e": -0.29}, "emptiest_Ru_site_before_it_was_emptied": {"height_A": -1.08, "neighbours_A": {"Ru": [2.64, 2.65, 2.68, 2.68, 2.7, 2.7, 2.72, 2.74, 2.8], "Ti": [2.68, 2.7, 3.03]}, "next_atom_beyond_those_A": 3.63, "Voronoi_volume_A3": 14.2}, "nearest_atom_to_that_site_now_A": 2.61, "Cu_to_that_A": 2.83, "over_the_lowest_form_eV": {"r²SCAN": 1.23}}], "lowest_form_over_the_lowest_state_of_Cu_here_eV": {"r²SCAN": 1.56, "PBEsol": 1.7, "RPBE": 1.45}, "main_hops": [{"hop": 1, "between_forms": ["D", "E"], "atoms_that_move_A": [["Cu", 2.67]], "Cu_at_the_top": {"height_A": -1.04, "neighbours_A": {"Ti": [2.41], "Ru": [2.45, 2.47, 2.48]}, "next_atom_beyond_those_A": 2.85, "Voronoi_volume_A3": 17.8, "Bader_charge_e": -0.24}, "top_over_its_two_ends_eV": {"r²SCAN": [1.24, 1.16]}, "top_over_the_lowest_form_eV": {"r²SCAN": 2.05}}, {"hop": 2, "between_forms": ["F", "one that isn't listed"], "atoms_that_move_A": [["Ru", 2.53]], "Ru_at_the_top": {"height_A": -0.93, "neighbours_A": {"Ti": [2.42, 2.67], "Cu": [2.52], "Ru": [2.55, 2.66, 2.94, 2.99]}, "next_atom_beyond_those_A": 3.11, "Voronoi_volume_A3": 17.6, "Bader_charge_e": -0.69}, "top_over_the_lowest_form_eV": {"r²SCAN": 2.31}}, {"hop": 3, "between_forms": ["F", "C"], "atoms_that_move_A": [["Ru", 2.68]], "Ru_at_the_top": {"height_A": -0.9, "neighbours_A": {"Ru": [2.49, 2.53], "Ti": [2.5, 2.51], "Cu": [2.52]}, "next_atom_beyond_those_A": 2.87, "Voronoi_volume_A3": 17.4, "Bader_charge_e": -0.7}, "top_over_its_two_ends_eV": {"r²SCAN": [1.13, 1.56]}, "top_over_the_lowest_form_eV": {"r²SCAN": 2.36}}], "lowest_route_along_[2-1-10]": {"hops_in_a_repeat": 18, "repeat_A": {"[2-1-10]": 10.81, "[01-10]": 0.0}, "highest_hop": 3, "migration_barrier_eV": {"r²SCAN": 2.36, "PBEsol": 2.44, "RPBE": 2.18}}, "lowest_route_along_[01-10]": {"hops_in_a_repeat": 18, "repeat_A": {"[2-1-10]": 5.41, "[01-10]": 9.37}, "highest_hop": 3, "migration_barrier_eV": {"r²SCAN": 2.36, "PBEsol": 2.44, "RPBE": 2.18}}}, {"defect": "Cu as an interstitial, or on a site beside an interstitial Ru atom", "not_calculated": "The learned potential put this defect's forms, and any routes that it found, over 1 eV above another's."}], "result": {"in the perfect crystal": {"carried_in_r²SCAN_by": "Cu in place of Ru, with one Ru vacancy", "activation_energy_eV": {"r²SCAN": 4.74, "PBEsol": 5.02, "RPBE": 4.43}}, "along [2-1-10]": {"carried_in_r²SCAN_by": "Cu in place of Ru, with one Ru vacancy", "activation_energy_eV": {"r²SCAN": 3.93, "PBEsol": 4.13, "RPBE": 3.64}}, "along [01-10]": {"carried_in_r²SCAN_by": "Cu in place of Ru, with one Ru vacancy", "activation_energy_eV": {"r²SCAN": 3.93, "PBEsol": 4.13, "RPBE": 3.64}}, "easiest_top_over_the_lowest_state_in_the_perfect_crystal_eV": {"r²SCAN": 3.31, "PBEsol": 3.47, "RPBE": 3.06}, "easiest_direction_less_the_perfect_crystal_eV": {"r²SCAN": -0.82, "PBEsol": -0.89, "RPBE": -0.8}, "with_the_segregation_energy_counted": {"about": "That difference plus the segregation energy is the change in the activation energy of the flux of Cu, while it's dilute and in equilibrium with the perfect crystal. A strongly bound one soon fills its sites, and then gains less.", "easiest_direction_less_the_perfect_crystal_eV": {"r²SCAN": -1.44, "PBEsol": -1.55, "RPBE": -1.38}, "agreement": "The methods agree on the sign. In r²SCAN, PBEsol and RPBE that flux has a lower activation energy along the interface. They span 0.17 eV, or 11% of the largest."}, "log10_rates": {"about": "The common logarithm of (kT/h) exp(−E/kT), per second, with that activation energy as E. The prefactor is assumed, and entropies and correlation are left out, so it may be off by a few powers of ten.", "at_100_C": {"easiest direction": {"r²SCAN": -40.2, "PBEsol": -42.9, "RPBE": -36.3, "spread": 6.6}, "perfect crystal": {"r²SCAN": -51.1, "PBEsol": -54.9, "RPBE": -46.9, "spread": 8.0}}, "at_400_C": {"easiest direction": {"r²SCAN": -16.3, "PBEsol": -17.8, "RPBE": -14.1, "spread": 3.7}, "perfect crystal": {"r²SCAN": -22.3, "PBEsol": -24.4, "RPBE": -20.0, "spread": 4.4}}}}, "structures": {"of": "Cu in place of Ru, with one Ru vacancy, at the interface, relaxed in r²SCAN", "cell_A": [[10.8172, 0.0, 0.0], [-5.4086, 9.368, 0.0], [5.4086, -3.1227, 22.3658]], "interface_at_z_A": 11.18, "symbols": "N N N N N N N N N N N N N Ti Ti Ti Ti Ti Ti Ti Ti Ti Ti Ti Ti Ti Ru Ru Ru Ru Ru Ru Ru Ru Ru Ru Ru Ru Ru Ru Ru Ru Ti Ti Ti Ti Ti Ti Ti Ti Ti Ti Ti Ti Ti N N N N N N N N N N N N N Ti Ti Ti Ti Ti Ti Ti Ti Ti Ti Ti Ti Ti N N N N N N N N N N N N N Ti Ti Ti Ti Ti Ti Ti Ti Ti Ti Ti Ti Ti Ru Ru Ru Ru Ru Ru Ru Ru Ru Ru Ru Ru Ru Ru Ru Ru Ru Ru Ru Ru Ru Ru Ru Ru Ru Ru Ru Ru Ru Ru Ru Ru Ru Ru Ru Ru Ru Ru Ru Ru Ru Ru Ru Ru Ru Ru Ru Ru Ru Ru Ru Ru Ru Ru Ru Ru Ru Ru Ru Ru Ru Ru Ru Ru Ru Ru Ru Ru Ru Ru Ru Ru Ru Ru Ru Ru Ru Ru Cu", "lowest_form_A": [[9.99, 3.34, 18.35], [12.06, 1.21, 18.32], [2.09, 4.08, 18.36], [14.12, -0.96, 18.36], [4.12, 1.94, 18.35], [5.0, 4.84, 18.37], [0.02, 6.22, 18.4], [6.19, -0.24, 18.4], [7.04, 2.65, 18.37], [7.91, 5.51, 18.37], [8.33, -2.35, 18.4], [9.15, 0.51, 18.36], [11.24, -1.65, 18.35], [8.7, 2.21, 19.55], [10.82, 0.04, 19.5], [11.66, 2.86, 19.5], [12.87, -2.19, 19.55], [2.87, 0.72, 19.5], [3.78, 3.61, 19.55], [9.57, 5.0, 19.54], [4.91, -1.5, 19.53], [5.77, 1.47, 19.54], [6.65, 4.33, 19.54], [1.76, 5.74, 19.53], [7.88, -0.61, 19.53], [4.61, 6.52, 19.54], [1.18, 5.91, 21.86], [5.34, -1.08, 21.86], [3.97, 1.2, 21.75], [2.53, 3.52, 21.76], [3.86, 5.81, 21.76], [8.02, -1.2, 21.86], [6.76, 1.18, 21.76], [5.32, 3.51, 21.74], [6.6, 5.89, 21.74], [10.68, -1.15, 21.75], [9.41, 1.17, 21.76], [8.02, 3.59, 21.74], [9.32, 6.0, 21.76], [13.42, -1.06, 21.76], [12.06, 1.21, 21.77], [10.7, 3.58, 21.75], [7.54, 7.2, 12.28], [9.54, 5.04, 12.27], [5.03, -1.44, 12.33], [0.8, 2.92, 12.09], [1.66, 5.79, 12.31], [7.91, -0.74, 12.33], [3.01, 0.78, 12.3], [3.77, 3.67, 12.29], [4.61, 6.46, 12.28], [10.87, -0.08, 12.29], [5.87, 1.48, 12.29], [6.67, 4.33, 12.3], [8.72, 2.14, 12.27], [-1.63, 6.72, 13.48], [0.42, 4.54, 13.42], [1.26, 7.45, 13.51], [2.49, 2.44, 13.4], [3.33, 5.32, 13.48], [9.6, -1.2, 13.46], [4.62, 0.25, 13.48], [5.41, 3.15, 13.47], [6.28, 6.02, 13.46], [12.53, -0.47, 13.43], [7.48, 0.94, 13.49], [8.32, 3.82, 13.45], [10.43, 1.67, 13.37], [7.93, 5.52, 14.67], [10.01, 3.35, 14.62], [0.02, 6.24, 14.67], [12.08, 1.23, 14.6], [2.08, 4.08, 14.63], [2.93, 6.99, 14.68], [3.34, -0.96, 14.66], [4.17, 1.93, 14.67], [5.0, 4.83, 14.68], [11.25, -1.67, 14.67], [6.24, -0.24, 14.68], [7.07, 2.64, 14.68], [9.17, 0.49, 14.65], [9.58, 5.03, 15.91], [11.65, 2.89, 15.88], [1.67, 5.77, 15.92], [2.91, 0.73, 15.89], [3.74, 3.62, 15.9], [4.59, 6.5, 15.92], [5.0, -1.45, 15.93], [5.82, 1.45, 15.92], [6.66, 4.33, 15.91], [12.91, -2.16, 15.91], [7.91, -0.71, 15.93], [8.74, 2.16, 15.9], [10.83, 0.01, 15.88], [8.32, 3.83, 17.15], [10.4, 1.68, 17.14], [0.42, 4.56, 17.16], [12.49, -0.47, 17.15], [2.49, 2.42, 17.14], [3.33, 5.3, 17.16], [9.16, 6.72, 17.16], [4.57, 0.24, 17.16], [5.39, 3.14, 17.16], [6.26, 6.02, 17.15], [6.65, -1.92, 17.2], [7.48, 0.97, 17.16], [9.57, -1.19, 17.17], [10.67, 0.45, 1.6], [9.35, 2.78, 1.55], [8.0, 5.11, 1.53], [6.62, 7.46, 1.56], [2.58, 0.4, 1.59], [1.25, 2.78, 1.6], [-0.1, 5.11, 1.54], [-1.47, 7.43, 1.54], [5.26, 0.41, 1.54], [3.94, 2.77, 1.56], [2.6, 5.13, 1.54], [1.23, 7.46, 1.51], [7.96, 0.44, 1.53], [6.63, 2.77, 1.53], [5.28, 5.13, 1.53], [3.92, 7.48, 1.54], [9.31, -0.35, 3.66], [7.97, 2.0, 3.66], [6.62, 4.33, 3.66], [5.26, 6.68, 3.66], [1.21, -0.36, 3.69], [-0.14, 2.01, 3.68], [-1.48, 4.35, 3.67], [-2.84, 6.67, 3.66], [3.93, -0.37, 3.66], [2.58, 1.99, 3.69], [1.23, 4.35, 3.66], [-0.13, 6.68, 3.65], [6.62, -0.35, 3.65], [5.28, 1.98, 3.66], [3.93, 4.34, 3.67], [2.57, 6.68, 3.65], [7.96, 0.44, 5.83], [6.62, 2.78, 5.84], [5.26, 5.11, 5.84], [3.9, 7.46, 5.82], [10.66, 0.44, 5.8], [9.32, 2.79, 5.82], [7.96, 5.12, 5.83], [6.6, 7.45, 5.82], [2.56, 0.44, 5.81], [1.21, 2.79, 5.81], [-0.14, 5.12, 5.83], [-1.51, 7.46, 5.83], [5.26, 0.43, 5.84], [3.91, 2.77, 5.83], [2.56, 5.11, 5.84], [1.2, 7.46, 5.83], [9.31, -0.35, 7.91], [7.98, 2.01, 7.95], [6.61, 4.34, 7.96], [5.23, 6.66, 7.95], [11.98, -0.34, 7.88], [10.68, 2.03, 7.89], [9.31, 4.37, 7.96], [7.92, 6.7, 7.94], [3.89, -0.34, 7.93], [2.51, 2.01, 7.94], [1.2, 4.29, 7.95], [-0.17, 6.7, 7.94], [6.62, -0.34, 7.95], [5.28, 2.0, 7.95], [3.9, 4.3, 7.96], [2.54, 6.67, 7.94], [7.98, 0.43, 10.09], [6.67, 2.78, 10.1], [5.23, 5.06, 10.1], [3.81, 7.44, 10.09], [9.41, 2.88, 10.08], [7.93, 5.18, 10.09], [6.47, 7.51, 10.08], [2.45, 0.42, 10.01], [-0.1, 5.18, 10.07], [-1.56, 7.51, 10.08], [5.25, 0.37, 10.07], [3.9, 2.67, 10.09], [2.54, 5.08, 10.08], [1.18, 7.48, 10.07], [10.63, 0.54, 9.94]], "top_of_the_easiest_route_A": [[9.99, 3.34, 18.35], [12.06, 1.21, 18.32], [2.09, 4.08, 18.36], [14.12, -0.96, 18.36], [4.12, 1.94, 18.35], [5.0, 4.84, 18.37], [0.02, 6.22, 18.4], [6.19, -0.24, 18.4], [7.04, 2.65, 18.37], [7.91, 5.51, 18.37], [8.33, -2.35, 18.4], [9.15, 0.51, 18.36], [11.24, -1.65, 18.35], [8.7, 2.21, 19.55], [10.82, 0.04, 19.5], [11.66, 2.86, 19.5], [12.87, -2.19, 19.55], [2.87, 0.72, 19.5], [3.78, 3.61, 19.55], [9.57, 5.0, 19.54], [4.91, -1.5, 19.53], [5.77, 1.47, 19.54], [6.65, 4.33, 19.54], [1.76, 5.74, 19.53], [7.88, -0.61, 19.53], [4.61, 6.52, 19.54], [1.18, 5.91, 21.86], [5.34, -1.08, 21.86], [3.97, 1.2, 21.75], [2.53, 3.52, 21.76], [3.86, 5.81, 21.76], [8.02, -1.2, 21.86], [6.76, 1.18, 21.76], [5.32, 3.51, 21.74], [6.6, 5.89, 21.74], [10.68, -1.15, 21.75], [9.41, 1.17, 21.76], [8.02, 3.59, 21.74], [9.32, 6.0, 21.76], [13.42, -1.06, 21.76], [12.06, 1.21, 21.77], [10.7, 3.58, 21.75], [7.47, 7.21, 12.15], [9.51, 5.06, 12.29], [4.99, -1.42, 12.33], [0.69, 2.92, 12.3], [1.61, 5.79, 12.34], [7.82, -0.71, 12.3], [2.92, 0.79, 12.3], [3.67, 3.63, 12.29], [4.56, 6.43, 12.31], [10.76, -0.06, 12.31], [5.8, 1.5, 12.3], [6.62, 4.33, 12.24], [8.67, 2.16, 12.3], [-1.69, 6.74, 13.45], [0.37, 4.58, 13.49], [1.21, 7.45, 13.51], [2.42, 2.44, 13.44], [3.27, 5.3, 13.5], [9.51, -1.22, 13.45], [4.54, 0.27, 13.47], [5.36, 3.16, 13.46], [6.22, 6.02, 13.47], [12.46, -0.47, 13.4], [7.43, 0.96, 13.49], [8.27, 3.85, 13.45], [10.34, 1.66, 13.44], [7.87, 5.54, 14.64], [9.95, 3.36, 14.68], [-0.02, 6.24, 14.68], [12.02, 1.21, 14.63], [2.05, 4.1, 14.67], [2.88, 6.98, 14.67], [3.28, -0.96, 14.64], [4.12, 1.94, 14.67], [4.95, 4.82, 14.67], [11.21, -1.68, 14.65], [6.19, -0.24, 14.68], [7.02, 2.66, 14.67], [9.11, 0.48, 14.66], [9.54, 5.05, 15.92], [11.62, 2.89, 15.9], [1.64, 5.78, 15.94], [2.89, 0.73, 15.89], [3.72, 3.62, 15.91], [4.56, 6.5, 15.92], [4.96, -1.44, 15.93], [5.79, 1.45, 15.92], [6.63, 4.34, 15.91], [12.88, -2.16, 15.9], [7.87, -0.71, 15.93], [8.7, 2.16, 15.91], [10.8, 0.0, 15.89], [8.31, 3.84, 17.15], [10.38, 1.68, 17.15], [0.4, 4.57, 17.17], [12.48, -0.47, 17.15], [2.47, 2.42, 17.15], [3.32, 5.3, 17.16], [9.14, 6.72, 17.16], [4.55, 0.24, 17.17], [5.38, 3.14, 17.16], [6.24, 6.02, 17.15], [6.64, -1.91, 17.2], [7.46, 0.97, 17.16], [9.56, -1.19, 17.16], [10.7, 0.45, 1.59], [9.38, 2.78, 1.55], [8.03, 5.11, 1.52], [6.66, 7.45, 1.56], [2.61, 0.4, 1.59], [1.29, 2.78, 1.59], [-0.06, 5.11, 1.53], [-1.44, 7.43, 1.54], [5.3, 0.41, 1.54], [3.97, 2.76, 1.55], [2.63, 5.13, 1.53], [1.26, 7.46, 1.51], [8.0, 0.44, 1.54], [6.66, 2.77, 1.52], [5.32, 5.12, 1.53], [3.95, 7.48, 1.54], [9.37, -0.34, 3.66], [8.03, 2.0, 3.65], [6.69, 4.33, 3.66], [5.32, 6.67, 3.65], [1.27, -0.36, 3.68], [-0.08, 2.0, 3.67], [-1.42, 4.34, 3.65], [-2.78, 6.66, 3.66], [3.99, -0.37, 3.67], [2.64, 1.98, 3.68], [1.29, 4.34, 3.65], [-0.07, 6.67, 3.65], [6.68, -0.36, 3.66], [5.34, 1.98, 3.67], [3.99, 4.33, 3.65], [2.62, 6.68, 3.65], [8.05, 0.45, 5.82], [6.71, 2.78, 5.84], [5.35, 5.11, 5.82], [3.98, 7.47, 5.79], [10.75, 0.43, 5.8], [9.4, 2.79, 5.82], [8.05, 5.11, 5.84], [6.69, 7.44, 5.81], [2.64, 0.41, 5.8], [1.3, 2.78, 5.8], [-0.05, 5.12, 5.82], [-1.42, 7.44, 5.83], [5.36, 0.42, 5.84], [4.02, 2.78, 5.82], [2.66, 5.11, 5.83], [1.29, 7.45, 5.82], [9.42, -0.34, 7.92], [8.09, 2.01, 7.93], [6.68, 4.37, 7.99], [5.32, 6.68, 7.88], [12.1, -0.4, 7.89], [10.79, 2.0, 7.89], [9.44, 4.34, 7.94], [8.02, 6.68, 7.94], [4.02, -0.38, 7.92], [2.68, 1.97, 7.88], [1.33, 4.33, 7.91], [-0.04, 6.66, 7.93], [6.74, -0.36, 7.95], [5.39, 1.99, 7.95], [4.06, 4.31, 7.94], [2.68, 6.67, 7.92], [8.09, 0.52, 10.1], [6.77, 2.75, 10.1], [10.83, 0.46, 10.0], [9.53, 2.81, 10.08], [8.16, 5.09, 10.1], [6.02, 6.35, 10.29], [2.66, 0.36, 9.96], [1.41, 2.78, 9.99], [0.11, 5.12, 10.07], [-1.36, 7.43, 10.06], [5.4, 0.34, 10.09], [4.02, 2.58, 10.1], [2.77, 5.1, 10.1], [1.27, 7.42, 10.08], [3.85, 7.61, 10.08]]}, "run_times": ["search for forms and paths on the learned potential PET-MAD, 15 runs (95 to 187 atoms): 2 to 3,589 s each on 8 vCPUs (AMD EPYC, Intel Xeon).", "search for forms and paths on the learned potential PET-MAD, 2 runs (186 to 188 atoms): 2,356 to 10,453 s each on 16 vCPUs (AMD EPYC).", "r²SCAN relaxations of forms, paths and saddles in the DFT code, 29 runs (186 to 187 atoms): 253 to 2,390 s each on 16 vCPUs (AMD EPYC, Intel Xeon).", "r²SCAN single point, with a search for lower electronic states, in the DFT code, 10 runs (186 to 187 atoms): 78 to 107 s each on one H100.", "PBEsol stresses of the perfect crystal, for its lattice, in the DFT code (2 atoms): 13 s on 16 vCPUs (AMD EPYC).", "PBEsol single point, with a search for lower electronic states, in the DFT code, 5 runs (186 to 187 atoms): 42 to 66 s each on one H100.", "RPBE stresses of the perfect crystal, for its lattice, in the DFT code (2 atoms): 13 s on 16 vCPUs (AMD EPYC).", "RPBE single point, with a search for lower electronic states, in the DFT code, 5 runs (186 to 187 atoms): 42 to 54 s each on one H100.", "r²SCAN single point, with a search for lower electronic states, in the DFT code (187 atoms): 119 s on one H200.", "PBEsol single point, with a search for lower electronic states, in the DFT code (187 atoms): 71 s on one H200.", "RPBE single point, with a search for lower electronic states, in the DFT code (187 atoms): 74 s on one H200.", "r²SCAN relaxations of forms, paths and saddles in the DFT code, 7 runs (95 to 96 atoms): 172 to 1,282 s each on 8 vCPUs (AMD EPYC, Intel Xeon).", "r²SCAN single point, with a search for lower electronic states, in the DFT code, 6 runs (95 to 96 atoms): 584 to 2,326 s each on 8 vCPUs (AMD EPYC, Intel Xeon).", "PBEsol single point, with a search for lower electronic states, in the DFT code, 5 runs (95 to 96 atoms): 355 to 711 s each on 8 vCPUs (AMD EPYC, Intel Xeon).", "RPBE single point, with a search for lower electronic states, in the DFT code, 5 runs (95 to 96 atoms): 338 to 1,721 s each on 8 vCPUs (AMD EPYC, Intel Xeon)."]}